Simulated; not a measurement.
{"formula": "LiCmO2", "space_group": "P2_1/c", "property": "orbital make-up of the electronic states", "method": {"name": "r²SCAN, with Löwdin's projections of the states", "program": "our DFT code", "known_error": "In our tests on 61 crystals, our DFT code and VASP agreed within 0.05 eV on a centre and 1 point on a share nine times in ten, but another choice of orbitals often changes a share by 10 to 60% of itself, and typically moves a centre by 0.1 eV, or by 0.3 for an early metal's d and 0.7 for a metal's p."}, "notes": ["Our DFT code projects the states on free atoms' orbitals, made orthogonal by Löwdin's method, and our own script averages over energy, so counts and shares are approximate.", "A shell's centre is the mean energy of the middle 80% of its filled states, over all its element's atoms, and its marks are the means around their 10% and 90% points. Its count includes its share of the bonds, so a formally empty shell has one too.", "What a shell has below the lowest energy that is counted, as in the 2s bands of N, O and F, is left out, so its count can be short.", "Energies are from the valence-band top, and states are counted down to −12 eV. A shell may have gaps between its marks, so its centre is a mean and needn't be a level. Weight in a distant band can pull a mark far out, and the centre too.", "In reality the 5f states of Cm are much changed by spin–orbit coupling and by correlation, which are left out, so their figures are only a rough guide.", "The shares of the highest filled and the lowest empty state are means over any states that are degenerate with them. Those within 0.3 eV can differ, since a flatter band nearby can outweigh that state.", "The rest of the states lies in shells that aren't named, such as most elements' outer s, or in no orbital, as between the atoms. At the lowest empty state it is so large that the named shells are a poor description. Most metals' empty p shells aren't projected on, so their neighbours' counts and shares take in part of that weight.", "The d shell of Cm is wide enough to take in part of the neighbours' states, so its weight in the filled states can be too high.", "The remaining notes are on the crystal's structure and ground state.", "Nearly all the compounds of Cm from which the hull is built are copies of like elements' compounds, so a missing competing phase is likelier than usual.", "The gap in r²SCAN is typically 20 to 30% too narrow, by our tests.", "With spin–orbit coupling a gap in r²SCAN is usually too narrow, so it needn't be nearer the real one than the gap without.", "r²SCAN can choose the wrong magnetic order, or give one to a crystal that really has none."], "structure": {"cell": {"a": 5.73, "b": 6.04, "c": 5.718, "beta": 102.6}, "sites": [["Li", "4e", 0.1638, 0.1399, 0.1802], ["Cm", "4e", 0.2991, 0.5722, 0.1969], ["O", "4e", 0.0725, 0.6332, 0.7958], ["O", "4e", 0.4115, 0.2388, 0.9827]], "relaxed_in": "r²SCAN", "starting_structure": "a guess, made by putting other elements into another crystal's structure, with its cell estimated from like compounds, by learned potentials and a fit to DFT's volumes"}, "values": {"filled_shells": {"Cm 6d": {"electrons_per_atom": 1.3, "centre_eV": -3.08, "lower_mark_eV": -4.1, "upper_mark_eV": -1.4}, "Cm 5f": {"electrons_per_atom": 7.1, "centre_eV": -0.97, "lower_mark_eV": -2.4, "upper_mark_eV": -0.3}, "O 2p": {"electrons_per_atom": 5.0, "centre_eV": -2.54, "lower_mark_eV": -3.8, "upper_mark_eV": -0.9}}, "shares_within_0.3_eV_of_the_valence_band_top_percent": {"Cm 5f": 61, "O 2p": 35, "Cm 6d": 2, "the rest": 2}, "shares_within_0.3_eV_of_the_conduction_band_bottom_percent": {"Cm 5f": 52, "Cm 6d": 33, "O 2p": 5, "the rest": 10}, "shares_of_the_highest_filled_state_percent": {"Cm 5f": 57, "O 2p": 38, "Cm 6d": 3, "the rest": 2}, "shares_of_the_lowest_empty_state_percent": {"Cm 5f": 40, "Cm 6d": 13, "O 2p": 3, "the rest": 44}}, "ground_state": {"method": "r²SCAN", "program": "our DFT code", "energy_above_hull_meV_per_atom": 0, "magnetic_order": "antiferromagnetic"}, "run_times": {"this_property": ["Our DFT code, r²SCAN single point with density of states (16 atoms, 100 k-points, 900-point k-mesh for the density of states, spin-polarised): 1.9 min on 16 vCPUs (Intel Xeon)."]}}